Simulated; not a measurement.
{"formula": "SrGa3Al9O19", "space_group": "P6_3/mmc", "property": "elastic stiffness", "method": {"name": "r²SCAN, from the stresses under small strains with the atoms relaxed, at 0 K", "program": "dft", "known_error": "In our tests of r²SCAN on semiconductors and insulators without moments, the bulk modulus was typically 6% from the measured one (167 crystals), and the shear modulus 4%, mostly too high (57)."}, "notes": ["The remaining notes are on the crystal's structure and ground state.", "The gap in r²SCAN is typically 20 to 30% too narrow, by our tests."], "caution": "Some of these results are doubtful; see the notes after them.", "values": {"bulk_modulus_GPa": null, "shear_modulus_GPa": null, "young_modulus_GPa": null, "poisson_ratio": null, "elastically_stable": null, "elastic_constants_GPa": null, "density_g_per_cm3": 4.63}, "structure": {"cell": {"a": 5.617, "c": 22.149}, "sites": [["Sr", "2c", "1/3", "2/3", 0.25], ["Ga", "2b", 0, 0, 0.25], ["Ga", "4f", "1/3", "2/3", 0.528], ["Al", "2a", 0, 0, 0], ["Al", "4f", "1/3", "2/3", 0.6901], ["Al", "12k", 0.1682, 0.3364, 0.1093], ["O", "4e", 0, 0, 0.1485], ["O", "4f", "1/3", "2/3", 0.0571], ["O", "6h", 0.8137, 0.6274, 0.25], ["O", "12k", 0.1509, 0.3018, 0.5527], ["O", "12k", 0.4978, 0.9956, 0.1483]], "relaxed_in": "r²SCAN", "starting_structure": "a guess, made by putting other elements into another crystal's structure, and relaxing or resizing it with learned potentials"}, "ground_state": {"method": "r²SCAN", "program": "dft", "energy_above_hull_meV_per_atom": 0, "magnetic_order": "none"}, "notes_on_the_results": {"notes": ["A strain of about 1% moves atoms by up to 0.15 Å, too far for the stresses to be taken as linear in it, so there are no reliable elastic constants. The crystal is very soft along that motion, or unstable. Atoms of the site Ga1, counting that element's sites in the structure's order, move furthest, one of them roughly along c, under the strain ε₃ = +1% (x along a and y in the plane of a and b).", "A linear fit to the stresses all the same gives, in GPa, C₁₁ = 422, C₁₂ = 172, C₁₃ = 98.1, C₃₃ = 334, C₄₄ = 105 (atoms relaxed under strains of about 1%, x along a and y in the plane of a and b). Hill's mean of those gives a bulk modulus of 209 GPa and a shear modulus of 120 GPa. These numbers may be far off, and don't count as results.", "The remaining notes are on the crystal's structure and ground state.", "The crystal's relaxation began in space group P6_3mc with 64 atoms in the primitive cell, and ended within 0.03 Å of the higher symmetry of space group P6_3/mmc."]}, "run_times": {"this_property": ["r²SCAN relaxation in a fixed cell for the elastic constants, 4 runs (64 atoms, 50 k-points): from 49 s (6 steps) to 1.8 min (7 steps) on 16 vCPUs (AMD EPYC), summing to 5.6 min."]}}